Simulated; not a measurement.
{"formula": "Al3AsTe3", "space_group": "Cm", "property": "Seebeck coefficient against doping and temperature", "of": {"carriers": "electrons"}, "method": {"name": "Boltzmann equation at a constant relaxation time, on HSE06's bands with spin–orbit coupling, as our own script fitted them to its levels and r²SCAN's", "program": "The DFT code and BoltzTraP2 26.3.1", "known_error": "In our tests on 16 doped crystals with gaps under 1 eV in r²SCAN, it missed 66 measured coefficients by 20 μV/K in the median, and nine in ten by under 70."}, "notes": ["BoltzTraP2 interpolated the bands from 587 k-points that symmetry leaves distinct, and misses further points near the edges by about 1 meV.", "Each mass is that of one parabolic band with as many electrons and the same conductivity or Seebeck coefficient. Those are of the electrons alone, and count the undoped crystal's own among them.", "The values without an axis are for grains of all orientations side by side. In so low a symmetry the axes are the conductivity's principal ones, which are found anew at each doping and temperature.", "While one sign of carrier conducts, the coefficient depends on how the relaxation time changes with energy, and not on its length. The second set of values has scattering in proportion to the density of states, which in doped crystals missed measurements by more, nearly always falling short, and sometimes had the wrong sign.", "Doping only moves the Fermi level in the static crystal's bands, which is crude at 10²¹ per cm³. Phonon drag and polarons are left out, and whether the crystal can be so doped or so heated isn't calculated.", "The remaining notes are on the crystal's structure and ground state.", "Without spin–orbit coupling, a narrow gap in r²SCAN+rVV10 of a compound of Sb, Te, Hg or Tl can be too wide as well as too narrow."], "caution": "Some of these results are doubtful; see the notes after them.", "structure": {"cell": {"a": 13.712, "b": 4.106, "c": 7.215, "beta": 99.01}, "sites": [["Al", "2a", 0, 0, 0], ["Al", "2a", 0.2459, 0, 0.7811], ["Al", "2a", 0.4973, 0, 0.5325], ["As", "2a", 0.4299, 0, 0.8302], ["Te", "2a", 0.1869, 0, 0.0964], ["Te", "2a", 0.6904, 0, 0.554], ["Te", "2a", 0.9228, 0, 0.3243]], "relaxed_in": "r²SCAN+rVV10", "starting_structure": "a guess, made by putting other elements into a known structure and scaling its cell"}, "values": {"net_doping_per_cm3": [1e+18, 1e+19, 1e+20, 1e+21], "seebeck_coefficient_microvolt_per_K": {"300 K": [-467, -273, -112, -36], "600 K": [-570, -374, -192, -72], "900 K": [-624, -438, -249, -105]}, "seebeck_coefficient_with_scattering_by_density_of_states_microvolt_per_K": {"300 K": [-410, -219, -61, -7], "600 K": [-500, -304, -124, -25], "900 K": [-551, -360, -173, -45]}, "seebeck_coefficient_by_axis_microvolt_per_K": {"best conducting": {"300 K": [-466, -271, -106, -31], "600 K": [-563, -366, -183, -64], "900 K": [-622, -427, -238, -96]}, "second": {"300 K": [-477, -283, -127, -41], "600 K": [-593, -396, -213, -81], "900 K": [-630, -462, -272, -116]}, "third": {"300 K": [-458, -265, -104, -39], "600 K": [-558, -361, -179, -72], "900 K": [-620, -425, -237, -102]}}, "conductivity_over_relaxation_time_1e18_per_ohm_m_s": {"300 K": [0.081, 0.81, 7.9, 62], "600 K": [0.077, 0.77, 7.5, 61], "900 K": [0.073, 0.72, 7.0, 59]}, "conductivity_over_relaxation_time_by_axis_1e18_per_ohm_m_s": {"best conducting": {"300 K": [0.14, 1.4, 13, 88], "600 K": [0.13, 1.3, 12, 86], "900 K": [0.12, 1.1, 11, 83]}, "second": {"300 K": [0.059, 0.6, 6.4, 71], "600 K": [0.065, 0.65, 6.8, 70], "900 K": [0.07, 0.68, 6.9, 69]}, "third": {"300 K": [0.044, 0.44, 4.0, 26], "600 K": [0.039, 0.39, 3.6, 26], "900 K": [0.035, 0.34, 3.3, 25]}}, "undoped_seebeck_coefficient_microvolt_per_K": {"600 K": -319, "900 K": -250}, "undoped_seebeck_coefficient_with_scattering_by_density_of_states_microvolt_per_K": {"600 K": -643, "900 K": -403}, "undoped_seebeck_coefficient_by_axis_microvolt_per_K": {"best conducting": {"600 K": 305, "900 K": 161}, "second": {"600 K": -872, "900 K": -660}, "third": {"600 K": -970, "900 K": -699}}, "undoped_conductivity_over_relaxation_time_1e18_per_ohm_m_s": {"600 K": 0.00017, "900 K": 0.012}, "undoped_conductivity_over_relaxation_time_by_axis_1e18_per_ohm_m_s": {"best conducting": {"600 K": 0.00025, "900 K": 0.018}, "second": {"600 K": 0.00021, "900 K": 0.014}, "third": {"600 K": 6.1e-05, "900 K": 0.0041}}, "undoped_carriers_of_each_sign_per_cm3": {"600 K": 1500000000000000.0, "900 K": 1.1e+17}, "fermi_level_above_the_conduction_band_bottom_eV": {"300 K": [-0.07, -0.01, 0.09, 0.34], "600 K": [-0.21, -0.08, 0.06, 0.33], "900 K": [-0.37, -0.19, 0.01, 0.31]}, "conductivity_mass_in_electron_masses": {"300 K": [0.35, 0.35, 0.36, 0.46], "600 K": [0.36, 0.37, 0.38, 0.46], "900 K": [0.39, 0.39, 0.4, 0.48]}, "seebeck_mass_in_electron_masses": {"300 K": [0.81, 0.82, 0.89, 1.2], "600 K": [0.91, 0.91, 0.96, 1.2], "900 K": [1.0, 1.0, 1.0, 1.3]}, "highest_power_factor_over_relaxation_time_1e10_W_per_m_K2_s": {"300 K": 10, "600 K": 32, "900 K": 65}, "doping_at_that_power_factor_per_cm3": {"300 K": 2e+20, "600 K": 3e+20, "900 K": 1e+21}, "seebeck_coefficient_at_that_power_factor_microvolt_per_K": {"300 K": -85, "600 K": -116, "900 K": -105}, "with_a_coefficient_of_at_least_100_microvolt_per_K": {"highest_power_factor_over_relaxation_time_1e10_W_per_m_K2_s": {"300 K": 10}, "doping_at_that_power_factor_per_cm3": {"300 K": 1e+20}, "seebeck_coefficient_at_that_power_factor_microvolt_per_K": {"300 K": -101}}, "gap_of_these_bands_eV": 1.13}, "ground_state": {"method": "r²SCAN+rVV10", "program": "dft", "energy_above_hull_meV_per_atom": 23, "magnetic_order": "none"}, "notes_on_the_results": {"notes": ["The bands are r²SCAN's, corrected by a fit to HSE06's own levels at 52 k-points. Near the edges the fit misses a point that is left out of it by about 2 meV, on average.", "The bands have a gap of 1.13 eV, against a gap of 0.83 eV in r²SCAN with spin–orbit coupling.", "Within 0.3 eV of their bottom, the conduction bands have minima at the zone-boundary point k = (0.5, 0.5, −0.5) (2 valleys), at Γ (one valley, 0.11 eV higher), at the zone-boundary point k = (1, 0, 0) (one valley, 0.11 eV higher) and at the zone-boundary point k = (0.5, 0.5, −0.5) (2 valleys, 0.30 eV higher). Here k is in the reciprocal axes of the conventional cell. Valleys with a barrier of under 15 meV between them count as one.", "The undoped crystal's own electrons and holes change the coefficient by 10 μV/K or more up to 10¹⁸ per cm³ at 900 K, and the second set's often at heavier doping and lower temperature too. Those values hang on the gap, and on giving electrons and holes the same relaxation time.", "The undoped values hang on the gap, and the coefficient above all on the assumption that electrons and holes have the same relaxation time. At 600 K they hold only for a perfect crystal, since a real one's defects can outnumber so few carriers. At 600 K the coefficient can be tens of μV/K off, since the sums count no state over 18 kT from the Fermi level. At 300 K the gap is too wide for the sums to give them.", "The highest power factor is sought among the dopings of 10¹⁷ to 10²¹ per cm³ that give the coefficient the carriers' own sign, and leave the Fermi level within 0.5 eV of the gap. At 900 K it is still rising at one of those limits. At 300 K its coefficient is under 100 μV/K in size, so the carriers' own conduction of heat would leave a poor thermoelectric.", "The remaining notes are on the crystal's structure and ground state.", "Another structure of this formula, one built by analogy in space group Pmn2_1, lies 7 meV per atom below the crystal."]}, "run_times": {"this_property": ["r²SCAN single point, 2 runs (7 atoms): 8 s (48 k-points) and 17 s (200 k-points) on 4 vCPUs (AMD EPYC).", "r²SCAN single point with band energies (7 atoms, 128 k-points, bands at 193 k-points): 15 s on 16 vCPUs (AMD EPYC).", "r²SCAN single point with band energies (7 atoms, 128 k-points, bands at 43 k-points): 19 s on 4 vCPUs (AMD EPYC).", "r²SCAN+SOC single point with band energies, 9 runs (7 atoms, 96 k-points): from 14 s (bands at 79 k-points) to 31 s (bands at 129 k-points) on 16 vCPUs, summing to 3.2 min.", "Gaussian-process model of a hybrid's correction to the bands, 3 runs: 3 to 6 s each on 4 vCPUs (Intel Xeon), summing to 12 s.", "HSE06+SOC single point with band energies, 2 runs (7 atoms, 30 k-points, light settings): 2.1 min (bands at 18 k-points) and 2.6 min (bands at 22 k-points) on 16 vCPUs (Intel Xeon).", "BoltzTraP2, band interpolation and Boltzmann transport (7 atoms, 12 bands, 587 irreducible k-points): 45 s on 4 vCPUs (Intel Xeon).", "BoltzTraP2, band interpolation and search for valleys (7 atoms, 12 bands, 587 irreducible k-points): 34 s on 4 vCPUs (Intel Xeon).", "Together these used 2.3 vCPU-hours."]}}